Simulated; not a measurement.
{"material": "P6₃/mmc Zn(0001) on F-43m ScNiBi(110)", "family": "metals on semiconductors and insulators", "design": {"substrate": "ScNiBi", "film": "Zn", "fit": 1}, "method": "One abrupt interface between two stoichiometric slabs in vacuum, at 0 K, with the film strained to the substrate. Indices are on the axes of each space group's standard setting. Each crystal was relaxed beforehand in r²SCAN+rVV10 in VASP. The learned potential PET-MAD ranked its faces and endings, and with D3 chose the arrangement, and but for magnetic metals and some other magnets set the film's thinning and inner displacements and each slab's far face, which DFT holds as they are. r²SCAN+rVV10 in our DFT code (PAW, 480 eV, dipole correction) relaxed up to 6 Å on each side of the interface, and the same atoms of each slab alone, for up to three pairs of endings. The values are those of the pair with the highest work of separation less the cost of its two cuts, which is the potential's less what the bare slabs gain in DFT. Band edges are those of the unstrained bulk crystals in HSE06, plus any spin–orbit shift from r²SCAN in VASP, lined up by the atoms' potentials in each slab's middle, and followed to the interface along any field there.", "check_against_measurements": {"summary": "The barriers were compared with published measurements on 249 pairs, whatever face was measured and with a pair's two barriers related by its measured gap, and were 0.45 eV off for electrons and 0.53 for holes (root mean square), with the largest misses on wide gaps. Their differences between two substrates under one metal beat predicting none, though for electrons only narrowly without the gaps of over 5 eV, but those between two metals on one substrate didn't: they were 0.44 eV off against 0.38, though 70% of those measured at 0.2 eV or more had the right sign. The works were compared with those of 62 pairs, mostly from liquid drops on ceramics or glass and then raised by 28% (the median by which the solid metals' calculated surface energies exceed their liquids' measured surface tensions), and were 0.76 J/m² too high on average, most of all on nitrides, SiC and diamond, and their differences were worse than predicting none (1.04 against 0.54 J/m²). The dipole is unchecked. Where two metals' barriers were calculated to differ by 0.65 eV or more, the measured difference was typically a third of that, so a ranking of metals is the calculation's, and may not hold in real contacts. The 25 electron barriers that were calculated at 0.6 eV or less, with 1.5 eV or more for holes, were 0.5 eV too low on average. About a fifth of the library was added after this comparison: most of its magnets, ordered alloys and semimetals, every crystal of over 24 atoms, and those with Pr, Nd or a noble gas. Eleven electron barriers with those metals, seven of them Cr's, were then 0.77 eV off, or 0.43 without Cr on BN, which was 2.2 eV too low. Three more were stopped unfinished.", "properties": {"electron barrier": {"bar": "missed, with an error in a change of substrate of 0.63 eV, against a bar of 0.40 and 1.31 for predicting no change", "least_change_taken_as_resolved": "0.65 eV"}, "hole barrier": {"bar": "missed, with an error in a change of substrate of 0.80 eV, against a bar of 0.40 and 1.71 for predicting no change", "least_change_taken_as_resolved": "0.8 eV"}}, "failed": {"a barrier's change between two metals on one substrate": "an error of 0.44 eV, against a bar of 0.40 and 0.38 for predicting no change", "work of separation": "an error in a change of 1.04 J/m², against a bar of 0.45 and 0.54 for predicting no change"}}, "warnings": ["Spin–orbit coupling may close or invert ScNiBi's gap, which these edges don't allow for, so they may be out by a few tenths of an eV.", "Nothing tests how far the two crystals would react in time, or whether this interface could be grown. Other faces, endings or oxygen contents can give very different values."], "caution": "Some of these results are doubtful; see the notes after them.", "substrate": {"formula": "ScNiBi", "space_group": "F-43m", "lattice_lengths_A": [6.195, 6.195, 6.195], "face": "(110)", "cells_in_the_ending": 1, "outer_planes_before_relaxing": "ScNiBi, ScNiBi at 2.2 Å", "on_the_relaxed_bare_face": "each element's outermost atom lies at a depth of 0.0 Å for Bi, 0.3 Å for Sc and 0.4 Å for Ni", "hse06_gap_eV": 0.2, "r2scan_rvv10_gap_without_spin_orbit_coupling_eV": 0.26, "spin_orbit_coupling_included": true, "bare_ionisation_energy_eV": 3.84, "bare_electron_affinity_eV": 3.63}, "film": {"formula": "Zn", "space_group": "P6_3/mmc", "lattice_lengths_A": [2.628, 2.628, 4.727], "face": "(0001)", "cells_in_the_ending": 1, "outer_planes_before_relaxing": "Zn, Zn at 2.4 Å", "note": "The lattice lengths are the unstrained crystal's, and the bare levels the strained film's.", "bare_work_function_eV": 4.17}, "fit": "14 cells of Zn(0001) on 3 of ScNiBi(110), with [1-100] along [1-10], in 81.4 Å² and 169 atoms; the film is strained by +1.0% and −3.8% in the plane and +3.2% along its normal", "values": {"electron_barrier_eV": 0.24, "hole_barrier_eV": -0.03, "work_of_separation_J_per_m2": 1.41, "shortest_distance_across_A": 2.39, "interface_dipole_eV": 0.3}, "standard_errors": {"electron_barrier_eV": 0.2, "hole_barrier_eV": 0.2, "interface_dipole_eV": 0.2}, "definitions": {"electron_barrier_eV": "The substrate's conduction edge less the Fermi level.", "hole_barrier_eV": "The Fermi level less the substrate's valence edge.", "work_of_separation_J_per_m2": "The energy to part the interface into two relaxed slabs, with the film still strained.", "shortest_distance_across_A": "The shortest distance between an atom of the substrate and one of the film.", "interface_dipole_eV": "How far joining raises the film's levels against the substrate's, from where a common vacuum level puts them.", "standard_errors": "Rough allowances for tied endings, a field in a slab, charge in r²SCAN's bands or a semimetal's gap on the k-mesh. They aren't statistical, and leave out the method's own error."}, "search": ["the learned potential PET-MAD, with D3's dispersion, relaxed 32 placings, and has a work of separation of 1.64 J/m² for this one", "ScNiBi ends, before relaxing and in one cell of its face, in ScNiBi, ScNiBi at 2.2 Å", "Zn ends, before relaxing and in one cell of its face, in Zn, Zn at 2.4 Å"], "other_endings": [], "bonding": "shortest distance across 2.39 Å (Zn–Ni, the film's atom first); contacts within 1.17 times their covalent radii and 0.7 Å of both atoms' shortest: Zn–Ni 7.4 per nm² at 2.39–2.68 Å, Zn–Bi 4.9 per nm² at 2.85–3.10 Å, Zn–Sc 12.3 per nm² at 2.88–3.01 Å", "structure": {"cell_A": [[4.381, 0.0, 0.0], [0.0, 18.586, 0.0], [0.0, 0.0, 48.0]], "symbols": "Sc Ni Bi Sc Ni Bi Sc Ni Bi Sc Ni Bi Sc Ni Bi Sc Ni Bi Sc Ni Bi Sc Ni Bi Sc Ni Bi Sc Ni Bi Sc Ni Bi Sc Ni Bi Sc Ni Bi Sc Ni Bi Sc Ni Bi Sc Ni Bi Sc Ni Bi Sc Ni Bi Sc Ni Bi Sc Ni Bi Sc Ni Bi Sc Ni Bi Sc Ni Bi Sc Ni Bi Sc Ni Bi Sc Ni Bi Sc Ni Bi Sc Ni Bi Sc Ni Bi Sc Ni Bi Sc Ni Bi Sc Ni Bi Sc Ni Bi Zn Zn Zn Zn Zn Zn Zn Zn Zn Zn Zn Zn Zn Zn Zn Zn Zn Zn Zn Zn Zn Zn Zn Zn Zn Zn Zn Zn Zn Zn Zn Zn Zn Zn Zn Zn Zn Zn Zn Zn Zn Zn Zn Zn Zn Zn Zn Zn Zn Zn Zn Zn Zn Zn Zn Zn Zn Zn Zn Zn Zn Zn Zn Zn Zn Zn Zn Zn Zn Zn", "substrate_atoms": 99, "positions_from_the_learned_potential_A": [[4.38, 0.11, 7.15], [2.19, 1.65, 7.22], [0.0, 3.16, 6.84], [2.19, 3.09, 9.16], [0.0, 4.64, 9.21], [2.19, 18.57, 9.24], [0.0, 0.0, 11.41], [2.19, 1.55, 11.42], [0.0, 3.1, 11.4], [2.19, 3.1, 13.58], [0.0, 4.65, 13.58], [2.19, 0.0, 13.58], [4.38, 0.0, 15.77], [2.19, 1.55, 15.77], [0.0, 3.1, 15.77], [2.19, 3.1, 17.96], [4.38, 4.65, 17.96], [2.19, 0.0, 17.96], [0.0, 0.0, 20.15], [2.19, 1.55, 20.15], [4.38, 3.1, 20.15], [2.19, 3.1, 22.34], [0.0, 4.65, 22.34], [2.19, 0.0, 22.34], [0.01, 0.01, 24.52], [2.19, 1.55, 24.53], [0.0, 3.11, 24.55], [2.19, 3.05, 26.75], [4.37, 4.66, 26.76], [2.2, 18.55, 26.7], [0.01, 18.53, 28.94], [2.21, 1.36, 28.91], [0.01, 3.02, 28.9], [4.38, 6.3, 7.15], [2.19, 7.84, 7.22], [0.0, 9.36, 6.84], [2.19, 9.29, 9.16], [0.0, 10.83, 9.21], [2.19, 6.18, 9.24], [0.0, 6.2, 11.41], [2.19, 7.75, 11.42], [0.0, 9.29, 11.4], [2.19, 9.29, 13.58], [0.0, 10.84, 13.58], [2.19, 6.2, 13.58], [4.38, 6.2, 15.77], [2.19, 7.74, 15.77], [0.0, 9.29, 15.77], [2.19, 9.29, 17.96], [4.38, 10.84, 17.96], [2.19, 6.2, 17.96], [0.0, 6.2, 20.15], [2.19, 7.74, 20.15], [4.38, 9.29, 20.15], [2.19, 9.29, 22.34], [0.0, 10.84, 22.34], [2.19, 6.2, 22.34], [4.38, 6.18, 24.57], [2.18, 7.71, 24.53], [4.37, 9.28, 24.49], [2.17, 9.32, 26.61], [4.37, 10.89, 26.61], [2.18, 6.19, 26.81], [4.35, 6.23, 29.16], [2.16, 7.86, 28.84], [4.34, 9.32, 28.76], [4.38, 12.5, 7.15], [2.19, 14.04, 7.22], [0.0, 15.55, 6.84], [2.19, 15.48, 9.16], [0.0, 17.03, 9.21], [2.19, 12.37, 9.24], [0.0, 12.39, 11.41], [2.19, 13.94, 11.42], [0.0, 15.49, 11.4], [2.19, 15.49, 13.58], [0.0, 17.04, 13.58], [2.19, 12.39, 13.58], [4.38, 12.39, 15.77], [2.19, 13.94, 15.77], [0.0, 15.49, 15.77], [2.19, 15.49, 17.96], [4.38, 17.04, 17.96], [2.19, 12.39, 17.96], [0.0, 12.39, 20.15], [2.19, 13.94, 20.15], [4.38, 15.49, 20.15], [2.19, 15.49, 22.34], [0.0, 17.04, 22.34], [2.19, 12.39, 22.34], [0.0, 12.4, 24.51], [2.19, 13.94, 24.51], [0.0, 15.48, 24.5], [2.21, 15.46, 26.68], [0.01, 17.03, 26.65], [2.19, 12.41, 26.72], [4.38, 12.37, 28.93], [2.23, 13.89, 28.98], [0.02, 15.45, 28.82], [1.84, 1.92, 41.16], [2.53, 0.59, 38.72], [1.82, 1.92, 36.36], [2.5, 0.51, 33.82], [2.03, 2.06, 31.28], [1.84, 4.57, 41.16], [2.53, 3.24, 38.72], [1.82, 4.57, 36.36], [2.57, 3.17, 33.98], [2.02, 4.61, 31.68], [4.03, 3.24, 41.16], [0.34, 1.91, 38.72], [4.01, 3.25, 36.36], [0.37, 1.86, 34.11], [4.21, 3.33, 31.78], [1.84, 7.23, 41.16], [2.53, 5.9, 38.72], [1.82, 7.23, 36.36], [2.54, 5.96, 34.03], [2.13, 7.03, 31.09], [4.03, 5.9, 41.16], [0.34, 4.57, 38.72], [4.01, 5.9, 36.36], [0.4, 4.54, 34.14], [4.24, 5.92, 32.03], [1.84, 9.88, 41.16], [2.53, 8.55, 38.72], [1.82, 9.88, 36.36], [2.44, 8.62, 33.5], [2.2, 9.66, 30.89], [4.03, 8.55, 41.16], [0.34, 7.22, 38.72], [4.01, 8.56, 36.36], [0.34, 7.31, 34.21], [0.06, 8.43, 31.84], [1.84, 12.54, 41.16], [2.53, 11.21, 38.72], [1.82, 12.54, 36.36], [2.46, 11.28, 33.43], [2.11, 12.29, 30.85], [4.03, 11.21, 41.16], [0.34, 9.88, 38.72], [4.01, 11.21, 36.36], [0.27, 9.96, 34.11], [0.02, 11.02, 31.61], [1.84, 15.19, 41.16], [2.53, 13.86, 38.72], [1.82, 15.19, 36.36], [2.54, 13.92, 33.96], [2.0, 15.02, 31.2], [4.03, 13.86, 41.16], [0.34, 12.54, 38.72], [4.01, 13.87, 36.36], [0.34, 12.56, 34.1], [4.17, 13.58, 31.67], [1.84, 17.85, 41.16], [2.53, 16.52, 38.72], [1.82, 17.85, 36.36], [2.51, 16.58, 33.23], [2.17, 18.12, 30.82], [4.03, 16.52, 41.16], [0.34, 15.19, 38.72], [4.01, 16.52, 36.36], [0.36, 15.21, 33.57], [4.38, 16.74, 31.37], [4.03, 0.59, 41.16], [0.34, 17.85, 38.72], [4.01, 0.59, 36.36], [0.33, 17.73, 34.14], [4.29, 0.66, 31.87]], "relaxed_positions_A": [[4.38, 0.11, 7.15], [2.19, 1.65, 7.22], [0.0, 3.16, 6.84], [2.19, 3.09, 9.16], [0.0, 4.64, 9.21], [2.19, 18.57, 9.24], [0.0, 0.0, 11.41], [2.19, 1.55, 11.42], [0.0, 3.1, 11.4], [2.19, 3.1, 13.58], [0.0, 4.65, 13.58], [2.19, 0.0, 13.58], [4.38, 0.0, 15.77], [2.19, 1.55, 15.77], [0.0, 3.1, 15.77], [2.19, 3.1, 17.96], [4.38, 4.65, 17.96], [2.19, 0.0, 17.96], [0.0, 0.0, 20.15], [2.19, 1.55, 20.15], [4.38, 3.1, 20.15], [2.19, 3.1, 22.34], [0.0, 4.65, 22.34], [2.19, 0.0, 22.34], [-0.0, 0.02, 24.53], [2.19, 1.55, 24.53], [-0.0, 3.11, 24.55], [2.19, 3.07, 26.75], [4.37, 4.66, 26.76], [2.19, 18.55, 26.71], [-0.02, 18.53, 28.97], [2.2, 1.35, 28.95], [0.0, 3.02, 28.88], [4.38, 6.3, 7.15], [2.19, 7.84, 7.22], [0.0, 9.36, 6.84], [2.19, 9.29, 9.16], [0.0, 10.83, 9.21], [2.19, 6.18, 9.24], [0.0, 6.2, 11.41], [2.19, 7.75, 11.42], [0.0, 9.29, 11.4], [2.19, 9.29, 13.58], [0.0, 10.84, 13.58], [2.19, 6.2, 13.58], [4.38, 6.2, 15.77], [2.19, 7.74, 15.77], [0.0, 9.29, 15.77], [2.19, 9.29, 17.96], [4.38, 10.84, 17.96], [2.19, 6.2, 17.96], [0.0, 6.2, 20.15], [2.19, 7.74, 20.15], [4.38, 9.29, 20.15], [2.19, 9.29, 22.34], [0.0, 10.84, 22.34], [2.19, 6.2, 22.34], [4.38, 6.19, 24.57], [2.18, 7.73, 24.53], [4.37, 9.28, 24.49], [2.18, 9.32, 26.63], [4.37, 10.89, 26.63], [2.18, 6.2, 26.8], [4.34, 6.22, 29.13], [2.17, 7.84, 28.88], [4.36, 9.32, 28.74], [4.38, 12.5, 7.15], [2.19, 14.04, 7.22], [0.0, 15.55, 6.84], [2.19, 15.48, 9.16], [0.0, 17.03, 9.21], [2.19, 12.37, 9.24], [0.0, 12.39, 11.41], [2.19, 13.94, 11.42], [0.0, 15.49, 11.4], [2.19, 15.49, 13.58], [0.0, 17.04, 13.58], [2.19, 12.39, 13.58], [4.38, 12.39, 15.77], [2.19, 13.94, 15.77], [0.0, 15.49, 15.77], [2.19, 15.49, 17.96], [4.38, 17.04, 17.96], [2.19, 12.39, 17.96], [0.0, 12.39, 20.15], [2.19, 13.94, 20.15], [4.38, 15.49, 20.15], [2.19, 15.49, 22.34], [0.0, 17.04, 22.34], [2.19, 12.39, 22.34], [-0.0, 12.41, 24.51], [2.19, 13.95, 24.52], [-0.0, 15.49, 24.5], [2.19, 15.48, 26.67], [-0.0, 17.03, 26.66], [2.18, 12.4, 26.72], [4.36, 12.36, 28.92], [2.21, 13.88, 29.02], [0.01, 15.45, 28.79], [1.89, 1.91, 41.26], [2.58, 0.58, 38.82], [1.87, 1.91, 36.46], [2.56, 0.51, 34.01], [1.99, 2.05, 31.32], [1.89, 4.56, 41.26], [2.58, 3.24, 38.82], [1.87, 4.57, 36.46], [2.61, 3.17, 34.07], [1.99, 4.58, 31.78], [4.08, 3.24, 41.26], [0.39, 1.91, 38.82], [4.06, 3.24, 36.46], [0.42, 1.86, 34.1], [4.17, 3.32, 31.72], [1.89, 7.22, 41.26], [2.58, 5.89, 38.82], [1.87, 7.22, 36.46], [2.57, 5.94, 34.11], [2.08, 6.98, 31.11], [4.08, 5.89, 41.26], [0.39, 4.56, 38.82], [4.06, 5.9, 36.46], [0.43, 4.52, 34.19], [4.22, 5.91, 32.04], [1.89, 9.88, 41.26], [2.58, 8.55, 38.82], [1.87, 9.88, 36.46], [2.54, 8.64, 33.98], [2.15, 9.6, 30.9], [4.08, 8.55, 41.26], [0.39, 7.22, 38.82], [4.06, 8.55, 36.46], [0.39, 7.28, 34.23], [-0.04, 8.43, 31.91], [1.89, 12.53, 41.26], [2.58, 11.2, 38.82], [1.87, 12.53, 36.46], [2.53, 11.27, 33.61], [2.12, 12.25, 30.87], [4.08, 11.2, 41.26], [0.39, 9.87, 38.82], [4.06, 11.21, 36.46], [0.36, 9.97, 34.08], [-0.03, 10.97, 31.55], [1.89, 15.19, 41.26], [2.58, 13.86, 38.82], [1.87, 15.19, 36.46], [2.57, 13.94, 34.09], [2.06, 15.13, 31.19], [4.08, 13.86, 41.26], [0.39, 12.53, 38.82], [4.06, 13.86, 36.46], [0.37, 12.57, 34.09], [4.24, 13.62, 31.56], [1.89, 17.84, 41.26], [2.58, 16.51, 38.82], [1.87, 17.84, 36.46], [2.56, 16.54, 33.4], [2.11, 18.09, 30.86], [4.08, 16.51, 41.26], [0.39, 15.18, 38.82], [4.06, 16.52, 36.46], [0.4, 15.17, 33.54], [4.29, 16.7, 31.35], [4.08, 0.58, 41.26], [0.39, 17.84, 38.82], [4.06, 0.59, 36.46], [0.38, 17.71, 34.17], [4.25, 0.64, 31.89]], "largest_force_eV_per_A": 0.039}, "notes_on_the_results": {"known_limit": "Against measurements of liquid metals on crystals with a gap, this method's works of separation did worse than predicting no change. They are those of ideal, clean faces, and can be many times the measured ones, above all on diamond, SiC and nitrides. Our DFT code often warns that a k-mesh, which is shifted off Γ, lacks the crystal's symmetry. For 107 bulk crystals with that warning, the HSE06 gaps were within 0.1 eV of VASP's. Its effect on the slabs is untested. ", "warnings": ["The Fermi level has reached r²SCAN's own valence band, whose carriers hold it back, so the barriers are less sure. The edges are read just behind the relaxed atoms.", "A negative barrier's size isn't reliable, since the edges were corrected after the charge had settled, and the k-mesh misses the band's extremum. It means that there is little or no barrier, and that the other is about the gap."]}, "run_times": ["structure search with the learned potential PET-MAD and D3 (169 atoms): 247 s on 16 vCPUs (AMD EPYC).", "r²SCAN+rVV10 potentials and edges of a bulk crystal in our DFT code (3 atoms): 10 s on 16 vCPUs (AMD EPYC).", "HSE06 band edges of a bulk crystal in our DFT code (3 atoms): 7 s on 16 vCPUs (AMD EPYC).", "r²SCAN+rVV10 relaxation of a slab in our DFT code, 3 runs (70 to 169 atoms): 56 to 1,064 s each on 16 vCPUs (AMD EPYC).", "r²SCAN+rVV10 single point of a slab in our DFT code (169 atoms): 737 s on 60 vCPUs (Intel Xeon).", "r²SCAN+rVV10 single point of a slab in our DFT code, 2 runs (70 to 99 atoms): 104 to 229 s each on 16 vCPUs (AMD EPYC)."]}